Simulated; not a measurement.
{"property": "energy of slip along a plane", "host": "Ag", "host_structure": "fcc", "slip": "slip by 1/6[1 1 -2] on (1 1 1)", "condition": "+2% of biaxial strain", "series": ["The slip by 1/6[1 1 -2] on (1 1 1) in fcc Ag, by biaxial strain"], "definition": "It's the generalised stacking-fault energy: the excess over the perfect crystal, for each unit of area, as the crystal above a plane slips on that below. Its highest value is the unstable fault energy, and isn't a dislocation's Peierls barrier. On the straight path the atoms and the cell relax only along the normal. No atom relaxes along the vector, and the plane keeps its smallest cell, so a lower route may exist. The strain lies in the fault's plane, and the crystal is free along the normal.", "method": "r²SCAN, with plane waves and PAW, in a leaning periodic cell of 9 atoms with no vacuum, and one slip plane in its 21 Å. The learned potential PET-MAD mapped 77 shifts, up to 0.6 Å to either side of the straight path, in the unstrained neutral crystal. It found no route over 4% lower, and r²SCAN's top fell by under 2% when it was shaken and freed sideways. The plane waves faded out smoothly about a cutoff of 420 eV, with Gaussian smearing of 0.2 eV, and energies are taken to zero width. It was relaxed on 16×16×2 k-points, and its energy is on 29×29×4. The DFT code's search for lower electronic states ran on each final structure, and included magnetic ones. PBEsol, RPBE and LDA repeated the highest points and the end as single points on r²SCAN's structures, at 330, 330 and 330 eV. The structures were scaled by 0.988 for PBEsol, 1.026 for RPBE and 0.975 for LDA, which brings the pure host to that functional's own volume. There is no spin–orbit coupling, and no vibration or temperature. Neighbours are listed out to 3.54 Å, or to 1.22 times the nearest one's distance if that is more.", "known_errors": "The energy of slip hasn't been checked against measurements. Cells half as long again moved six curves' tops by 0.3% on average. A search on a wider grid, with about four times the points, found no lower unbroken path for any of 20 curves drawn at random. The effect of strain or of carriers hasn't been checked against measurements.", "geometry_r2SCAN": {"vector_in_the_printed_cells_ang": [1.48, 0.855, 0.0], "its_length_ang": 1.709, "gap_between_the_atomic_planes_ang": 2.327}, "straight_path": {"highest_energy_mJ_per_m2": {"r2SCAN": 118, "PBEsol": 141, "RPBE": 93.9, "LDA": 155}, "its_share_of_the_vector": 0.52, "steepest_slope_r2SCAN_GPa": 2.12, "curve_r2SCAN": {"share_of_the_vector": [0.1, 0.2, 0.3, 0.4, 0.5, 0.52, 0.6, 0.7, 0.8, 0.9, 1.0], "energy_mJ_per_m2": [15.2, 48.0, 82.0, 107, 118, 118, 113, 94.6, 66.0, 37.0], "restoring_stress_GPa": [1.6, 2.12, 1.8, 1.08, 0.18, 0.0, -0.72, -1.46, -1.83, -1.44, 0.0], "expansion_along_the_normal_ang": [0.01, 0.03, 0.06, 0.07, 0.08, 0.08, 0.08, 0.07, 0.05, 0.03, 0.01], "shortest_distance_across_the_plane_ang": ["Ag–Ag 2.85", "Ag–Ag 2.83", "Ag–Ag 2.83", "Ag–Ag 2.82", "Ag–Ag 2.82", "Ag–Ag 2.82", "Ag–Ag 2.83", "Ag–Ag 2.83", "Ag–Ag 2.84", "Ag–Ag 2.86", "Ag–Ag 2.89"]}, "at_the_highest_point_r2SCAN": {"on_the_coarser_mesh_mJ_per_m2": 122, "nearest_inequivalent_atoms": [{"element": "Ag", "height_ang": -3.53, "neighbours_ang": "6 Ag at 2.888, 6 Ag at 2.961", "bader_charge_e": 0.0}, {"element": "Ag", "height_ang": -1.2, "neighbours_ang": "2 Ag at 2.823, 3 Ag at 2.889, 6 Ag at 2.961, 1 Ag at 3.489, 1 Ag at 3.539", "bader_charge_e": 0.0}], "cell_ang": [[2.961, 0.0, 0.0], [1.48, 2.564, 0.0], [0.77, 0.444, 21.024]], "atoms_ang": ["Ag 1.480 0.855 1.119", "Ag 2.961 1.709 3.446", "Ag 4.441 2.564 5.773", "Ag 1.480 0.855 8.102", "Ag 3.731 2.154 10.505", "Ag 0.770 0.444 12.834", "Ag 2.250 1.299 15.161", "Ag 3.731 2.154 17.488", "Ag 0.770 0.444 19.815"]}}, "perfect_crystal_r2SCAN": {"space_group": "Fm-3m (225)", "unstrained_cell_to_which_the_indices_refer": {"a_ang": 4.105, "b_ang": 4.105, "c_ang": 4.105, "alpha": 90.0, "beta": 90.0, "gamma": 90.0}, "bulk_modulus_at_fixed_shape_and_sites_GPa": 103, "stress_xx_yy_zz_GPa_tension_positive": [2.8, 2.8, 0.0], "atoms": [{"element": "Ag", "neighbours_ang": "6 Ag at 2.887, 6 Ag at 2.961", "bader_charge_e": 0.0}]}, "run_times": ["r²SCAN relaxation of the perfect crystal, in the DFT code (1 atoms): 11 s on 8 vCPUs (AMD EPYC).", "a search of paths of slip on the learned potential PET-MAD (5 atoms): 26 s on 16 vCPUs (Intel Xeon).", "r²SCAN single points of the perfect crystal, in the DFT code (9 atoms): 134 s on 8 vCPUs (AMD EPYC).", "r²SCAN relaxations and single points along a slip, in the DFT code, 2 runs (9 atoms): 229 to 1,414 s each on 16 vCPUs (Intel Xeon).", "r²SCAN relaxations and single points along a slip, in the DFT code, in which at least one calculation stopped for want of memory (9 atoms): 544 s on 16 vCPUs (Intel Xeon).", "PBEsol search for the perfect crystal's volume, in the DFT code (1 atoms): 5 s on 8 vCPUs (AMD EPYC).", "PBEsol single points on r²SCAN's structures, in the DFT code (9 atoms): 112 s on 16 vCPUs (Intel Xeon).", "RPBE search for the perfect crystal's volume, in the DFT code (1 atoms): 6 s on 8 vCPUs (AMD EPYC).", "RPBE single points on r²SCAN's structures, in the DFT code (9 atoms): 100 s on 16 vCPUs (Intel Xeon).", "LDA search for the perfect crystal's volume, in the DFT code (1 atoms): 4 s on 8 vCPUs (AMD EPYC).", "LDA single points on r²SCAN's structures, in the DFT code (9 atoms): 107 s on 16 vCPUs (Intel Xeon)."]}